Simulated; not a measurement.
{"formula": "Rb2RhTe3O12", "space_group": "R-3m", "property": "magnetic ordering temperature, exchange couplings and magnons", "method": {"name": "r²SCAN linear response, with a classical Monte Carlo", "program": "The DFT code and UppASD 6.0.2", "known_error": "On insulators it came within a fifth of the measured ordering temperature for 10 of 16 in our first test, but within a quarter for only 3 of 11 in a second, where it gave 0.5 to 5 times the measured one."}, "notes": ["These values belong to the calculated collinear order, which may well not be the real one, and another order would have others.", "The spins are turned slightly, with all the electrons free to relax, and the energy is mapped on E = −Σ J e·e over pairs of unit vectors, so a positive J favours parallel spins.", "The response is on a k-mesh of 64 points, with 372 empty bands and a smearing of 0.05 eV.", "The model leaves out anisotropy, which can hold a collinear order against a small gain.", "The Curie–Weiss temperature is much rougher than an ordering temperature, and can have the wrong sign where couplings compete.", "A coupling's neighbours are the number of such pairs that an atom of its first site has, on average.", "With the same couplings, quantum spins S would have mean-field and Curie–Weiss temperatures (S + 1)/S times as large as these classical ones.", "The values leave out spin–orbit coupling.", "The remaining notes are on the crystal's structure and ground state.", "The magnetic orders were compared without spin–orbit coupling, which is strong on Rh, and can change which is lowest.", "r²SCAN can choose the wrong magnetic order, or give one to a crystal that really has none."], "caution": "Some of these results are doubtful; see the notes after them.", "structure": {"cell": {"a": 7.223, "c": 17.16}, "sites": [["Rb", "6c", 0, 0, 0.3734], ["Rh", "3a", 0, 0, 0], ["Te", "9d", 0.5, 0, 0.5], ["O", "18h", 0.1309, 0.8691, 0.1902], ["O", "18h", 0.1354, 0.8646, 0.9409]], "relaxed_in": "r²SCAN", "starting_structure": "a guess, made by putting other elements into another crystal's structure, and relaxing or resizing it with learned potentials"}, "values": {"neel_temperature_K": null, "mean_field_temperature_K": null, "curie_weiss_temperature_K": -18, "model_keeps_the_order": false, "magnon_bandwidth_meV": null, "mean_spins_with_what_they_induce_μB": {"Rh": 0.96}, "chief_couplings": [{"pair": "Rh–Rh", "distance_Å": 7.08, "neighbours": 2, "spins": "opposed", "J_meV": -3.8}, {"pair": "Rh–Rh", "distance_Å": 7.08, "neighbours": 4, "spins": "parallel", "J_meV": 0.59}, {"pair": "Rh–Rh", "distance_Å": 7.22, "neighbours": 4, "spins": "opposed", "J_meV": 0.12}, {"pair": "Rh–Rh", "distance_Å": 7.22, "neighbours": 2, "spins": "parallel", "J_meV": 0.08}, {"pair": "Rh–Rh", "distance_Å": 10.11, "neighbours": 2, "spins": "opposed", "J_meV": -0.03}, {"pair": "Rh–Rh", "distance_Å": 10.11, "neighbours": 4, "spins": "opposed", "J_meV": 0.01}]}, "ground_state": {"method": "r²SCAN", "program": "dft", "energy_above_hull_meV_per_atom": 0, "magnetic_order": "antiferromagnetic"}, "notes_on_the_results": {"notes": ["In this calculation it is an insulator, with a gap of 0.21 eV. That is judged on a k-mesh, between whose points so narrow a gap may close.", "All of one atom's couplings add up to: Rh +9.62 meV. In such a sum each counts as positive where it favours this order. The model fades them out between 7 and 14 Å, and each sum is of the faded ones, though the chief couplings are given whole. Pairs that the crystal's symmetry relates have different couplings in this order, which no Heisenberg model on a rigid lattice would give. One cause may be that the order strains the cell, so that the pairs' lengths differ from those listed by up to 0.02 Å. The couplings are therefore averaged for all but the magnons, and then add up to: Rh −1.95 meV. In the model, parallel spins lie 1.3 meV per spin above this order, with the structure held.", "Cooled in UppASD, the model ends in another collinear order, 3.9 meV per spin below this order. In that state the Rh–Rh pairs at 7.08 Å that are parallel in this order have a mean cosine of −1.00, and the Rh–Rh pairs at 7.22 Å that are opposed in this order have a mean cosine of +1.00.", "In a classical Monte Carlo (UppASD) the cooled state orders at 17 K, against 23 K in mean field. Since that state isn't the collinear order that was calculated, neither of its temperatures is given as a value. Couplings from small turns may not hold so far from the calculated order, so they suggest only that turning some spins would lower it.", "In our tests this response put near neighbours' couplings up to about 4 meV too far in favour of the order that it started from. With couplings as weak as these, that can decide whether the order is stable, and raise its temperature and its magnons' energies and speeds.", "The remaining notes are on the crystal's structure and ground state.", "A distortion to a lower symmetry strains the crystal by up to 0.3% and shifts atoms by up to 0.09 Å, which is averaged out in the structure that is given.", "The ground state's band edges weren't searched for again with spin–orbit coupling, so its gap with that may be too wide.", "Without a U, the gap in r²SCAN of a compound with moments on an open d shell can be several times too narrow."]}, "run_times": {"this_property": ["r²SCAN single point (36 atoms, 32 k-points, spin-polarised, light settings): 9 s on 16 vCPUs (AMD EPYC).", "r²SCAN single point with exchange couplings (36 atoms, 64 k-points, spin-polarised): 13 min on 16 vCPUs (Intel Xeon).", "UppASD, classical Heisenberg Monte Carlo temperature scan with the model's ground state and spin waves (2 spins and 42 couplings per cell, supercells of some thousands of spins): 29 s on 16 vCPUs (AMD EPYC).", "Together these used 3.7 vCPU-hours."]}}